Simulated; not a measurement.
{"formula": "FrOH·H2O", "space_group": "Amm2", "property": "effective masses", "method": {"name": "r²SCAN without spin–orbit coupling or phonons, as the bare bands' conductivity masses, averaged over each edge's carriers at 300 K", "program": "The DFT code and BoltzTraP2 26.3.1"}, "notes": ["A carrier's mass is the harmonic mean over directions.", "The distance to the next band is the least at one k-point, among the states within 0.1 eV of the edge.", "The remaining notes are on the crystal's structure and ground state.", "Nearly all the compounds of Fr from which the hull is built are copies of like elements' compounds, so a missing competing phase is likelier than usual.", "The gap in r²SCAN is typically 20 to 30% too narrow, by our tests."], "caution": "Some of these results are doubtful; see the notes after them.", "structure": {"cell": {"a": 4.381, "b": 4.485, "c": 8.214}, "sites": [["Fr", "2a", 0, 0, 0], ["O", "2b", 0.5, 0, 0.3021], ["O", "2b", 0.5, 0, 0.6497], ["H", "2b", 0.5, 0, 0.42], ["H", "4e", 0.5, 0.1859, 0.7205]], "relaxed_in": "r²SCAN", "starting_structure": "a guess, made by putting other elements into another crystal's structure, with its cell estimated from like compounds, by learned potentials and a fit to DFT's volumes"}, "values": {"electron_mass_mₑ": 0.36, "electron_masses_by_direction_mₑ": {"along b": 0.34, "along c": 0.36, "along a": 0.37}, "electron_density_of_states_mass_mₑ": 0.35, "effective_density_of_conduction_states_at_300_K_per_cm3": 5.3e+18, "conduction_bottom_at": "Γ", "distance_to_the_next_conduction_band_eV": 1.03, "hole_mass_mₑ": 3.1, "hole_masses_by_direction_mₑ": {"along a": 2.6, "along b": 3.4, "along c": 3.5}, "hole_density_of_states_mass_mₑ": 2.9, "effective_density_of_valence_states_at_300_K_per_cm3": 1.2e+20, "valence_top_at": "Γ", "distance_to_the_next_valence_band_eV": 0.25}, "ground_state": {"method": "r²SCAN", "program": "dft", "energy_above_hull_meV_per_atom": 0, "magnetic_order": "none"}, "notes_on_the_results": {"on_the_method": {"known_error": "We have no test on bands as narrow as its holes', whose masses depend strongly on the functional, and whose real carriers often hop as small polarons, while in our tests the electrons' masses of 12 semiconductors were 8% off HSE06's."}}, "run_times": {"this_property": ["r²SCAN single point with band energies, 6 runs (6 atoms, 120 k-points): from 4 s (bands at 120 k-points) to 23 s (bands at 320 k-points) on 4 vCPUs, summing to 74 s.", "BoltzTraP2, band interpolation and Boltzmann transport (6 atoms, 3 bands, 339 irreducible k-points): 28 s on 4 vCPUs (AMD EPYC).", "Together these used 6.8 vCPU-minutes."]}}